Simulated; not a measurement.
{"series": "Tensile strength of grain boundaries of Mo (bcc) with N", "what_changes": "the boundary, and with it the coverage", "about": "These values are gathered from the members' own records, and the series may have further members that aren't given here. A pair of members is compared in the methods that have both. The methods disagree on it if two put it in opposite orders, each by more than any stated margin, and it's otherwise too close to tell if one is within that margin. Signs are counted likewise. A percentage is null where the mean size is within the margin. Agreement between methods doesn't show that they're right.", "quantities": [{"quantity": "the ideal tensile strength, in GPa", "methods_and_checks": ["Plane-wave PAW DFT in VASP 6.6.1 (our patched build, which its runs name), at 0 K, without vibrations or spin–orbit coupling. A periodic bicrystal is stretched along its boundaries' normal, with its width held at the bulk's and no shear strain, and its atoms are relaxed at each step. The strength is the highest normal stress on that path. r²SCAN, PBEsol and RPBE each have a path of their own, on their own lattice and with their own random shaking. The cell is too small for a crack or a dislocation to start locally, so this is an ideal strength, far above a real one. In our tests, other shaking and a finer k-mesh changed 15 strengths of six boundaries by a median 2%, but one by over 10% (Cu with Bi), and moved Cu's stresses before the peak by up to 9% of its strength, and Al's by about 5%. Merely rerunning an Ir boundary that rearranges changed its strength by up to 12%. Doubling the cell's narrow side lowered the strength of Mo's Σ5 (310) by 11%, and made the Σ3 (111) of Mo and W give way sooner too, but didn't change that of NiAl's Σ5 (310). A second code, our DFT code, with the unstretched cell's height and shear relaxed, gave seven r²SCAN strengths from 5% lower to 0.5% higher. This sort passed its lab check, of the sign of a guest's effect in metals, but with no margin. By the median of two or three boundaries, r²SCAN had the right sign for 36 of 37 pairs of guest and metal that mechanical tests find embrittled, and for 4 of 6 that they find strengthened. Three of those six changes are within 2% of zero, and it wrongly has Th weaken Ir by about 30%. Two more pairs had too few values. Most of the measurements are loose, and the strengths' sizes are unchecked."], "members": [{"member": "Σ3 (111)[1-10] symmetric tilt boundary, at 5.8 atoms per nm²", "note": "In r²SCAN and PBEsol, the boundary with N gave way in part before its highest stress, so that is a rearranged structure's, and may depend much on the steps and the shaking.", "r²SCAN": 33.2, "PBEsol": 37.1, "RPBE": 30.4}, {"member": "Σ5 (310)[001] symmetric tilt boundary, at 3.2 atoms per nm²", "note": "In PBEsol and RPBE, the boundary with N gave way in part before its highest stress, so that is a rearranged structure's, and may depend much on the steps and the shaking.", "r²SCAN": 26.0, "PBEsol": 29.4, "RPBE": 24.2}, {"member": "Σ9 (114)[1-10] symmetric tilt boundary, at 4.7 atoms per nm²", "r²SCAN": 31.6, "PBEsol": 29.7, "RPBE": 26.2}], "agreement": {"margin": 1.9, "all methods": {"on_each_member's_sign": {"agree": 3, "disagree": 0}, "on_each_pair's_order": {"agree": 1, "disagree": 0, "too_close_to_tell": 2}}, "PBEsol against r²SCAN": {"on_each_member's_sign": {"agree": 3, "disagree": 0}, "on_each_pair's_order": {"agree": 1, "disagree": 0, "too_close_to_tell": 2}, "mean_difference": 1.8, "mean_absolute_difference_as_percent_of_the_mean_size": 10.1, "mean_absolute_difference_in_changes_between_members_as_percent_of_their_mean_size": 80.6}, "RPBE against r²SCAN": {"on_each_member's_sign": {"agree": 3, "disagree": 0}, "on_each_pair's_order": {"agree": 2, "disagree": 0, "too_close_to_tell": 1}, "mean_difference": -3.33, "mean_absolute_difference_as_percent_of_the_mean_size": 11.0, "mean_absolute_difference_in_changes_between_members_as_percent_of_their_mean_size": 50.0}}}, {"quantity": "its change from that of the clean boundary, in per cent", "methods_and_checks": ["Plane-wave PAW DFT in VASP 6.6.1 (our patched build, which its runs name), at 0 K, without vibrations or spin–orbit coupling. A periodic bicrystal is stretched along its boundaries' normal, with its width held at the bulk's and no shear strain, and its atoms are relaxed at each step. The strength is the highest normal stress on that path. r²SCAN, PBEsol and RPBE each have a path of their own, on their own lattice and with their own random shaking. The cell is too small for a crack or a dislocation to start locally, so this is an ideal strength, far above a real one. In our tests, other shaking and a finer k-mesh changed 15 strengths of six boundaries by a median 2%, but one by over 10% (Cu with Bi), and moved Cu's stresses before the peak by up to 9% of its strength, and Al's by about 5%. Merely rerunning an Ir boundary that rearranges changed its strength by up to 12%. Doubling the cell's narrow side lowered the strength of Mo's Σ5 (310) by 11%, and made the Σ3 (111) of Mo and W give way sooner too, but didn't change that of NiAl's Σ5 (310). A second code, our DFT code, with the unstretched cell's height and shear relaxed, gave seven r²SCAN strengths from 5% lower to 0.5% higher. This sort passed its lab check, of the sign of a guest's effect in metals, but with no margin. By the median of two or three boundaries, r²SCAN had the right sign for 36 of 37 pairs of guest and metal that mechanical tests find embrittled, and for 4 of 6 that they find strengthened. Three of those six changes are within 2% of zero, and it wrongly has Th weaken Ir by about 30%. Two more pairs had too few values. Most of the measurements are loose, and the strengths' sizes are unchecked."], "members": [{"member": "Σ3 (111)[1-10] symmetric tilt boundary, at 5.8 atoms per nm²", "note": "In r²SCAN and PBEsol, the boundary with N gave way in part before its highest stress, so that is a rearranged structure's, and may depend much on the steps and the shaking.", "r²SCAN": -12.5, "PBEsol": -6.2, "RPBE": -10.4}, {"member": "Σ5 (310)[001] symmetric tilt boundary, at 3.2 atoms per nm²", "note": "In PBEsol and RPBE, the boundary with N gave way in part before its highest stress, so that is a rearranged structure's, and may depend much on the steps and the shaking.", "r²SCAN": -15.7, "PBEsol": -6.2, "RPBE": -8.8}, {"member": "Σ9 (114)[1-10] symmetric tilt boundary, at 4.7 atoms per nm²", "r²SCAN": 15.6, "PBEsol": 0.3, "RPBE": 5.6}], "agreement": {"margin": 10.0, "all methods": {"on_each_member's_sign": {"agree": 0, "disagree": 0, "too_close_to_tell": 3}, "on_each_pair's_order": {"agree": 0, "disagree": 0, "too_close_to_tell": 3}}, "PBEsol against r²SCAN": {"on_each_member's_sign": {"agree": 0, "disagree": 0, "too_close_to_tell": 3}, "on_each_pair's_order": {"agree": 0, "disagree": 0, "too_close_to_tell": 3}, "mean_difference": 0.167, "mean_absolute_difference_as_percent_of_the_mean_size": 71.0, "mean_absolute_difference_in_changes_between_members_as_percent_of_their_mean_size": 79.2}, "RPBE against r²SCAN": {"on_each_member's_sign": {"agree": 1, "disagree": 0, "too_close_to_tell": 2}, "on_each_pair's_order": {"agree": 2, "disagree": 0, "too_close_to_tell": 1}, "mean_difference": -0.333, "mean_absolute_difference_as_percent_of_the_mean_size": 43.4, "mean_absolute_difference_in_changes_between_members_as_percent_of_their_mean_size": 54.0}}}]}